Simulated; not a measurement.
{"title": "Diffusion of F through Pt, as an interstitial", "series": ["F in elemental metals, between the sites", "Light impurities in Pt, between the sites"], "method": "Plane-wave PAW DFT in VASP 6.6.1, in a neutral periodic cell of the ideal crystal, of fixed size, with no spin–orbit coupling. The supercells have no spin, though PBEsol tested the guest's main structures for a moment. The learned potentials PET-OMat-S 1.0 and PET-MAD-S 1.6 proposed structures and shaped the optimiser's steps, and give none of the values. r²SCAN relaxed them with quicker settings: a coarse 2×2×2 k-mesh, a smearing of 0.2 eV, a cutoff of 400 eV, and softer PAW datasets, some with fewer semicore shells. Those also gave the guest's force constants, by central differences with the host held still. Its final energies are single points at 500 eV, with the recommended or harder datasets, on a 5×5×5 mesh in the coarse mesh's density (Harris's energy), extrapolated from a smearing of 0.1 eV to none. For those each structure was given any symmetry that it had within 0.1 Å, and stretched to those datasets' lattice, which was relaxed at 800 eV. r²SCAN+rVV10, PBEsol and RPBE gave single points at those structures on the coarse mesh, stretched to each one's own lattice (for r²SCAN+rVV10 only to first order, by the pressure), and take r²SCAN's correction for the mesh and its force constants. Each relaxed its own gases and elements.", "search": "Between them the potentials found 5 forms and tried 28 paths. r²SCAN's runs on those that could matter numbered 4 for single points, 1 for relaxations and 1 for searches for saddles. Each new saddle that converged was followed down to its ends. Twenty random cases were searched again, harder and from another seed but with the same potentials. They gave no path that was over 0.02 eV (1%) lower. The guest may push out a host atom that stays near, but the crystal has no other defect. In a real film, grain boundaries are often much faster than the lattice.", "definitions": "A migration barrier is the highest saddle of the lowest path found on which the guest can travel without end in those directions, over its lowest form. Directions are on the conventional cell's three axes. The diffusivity is a lone interstitial's, from harmonic transition-state theory for each hop found, summed over the crystal's network of them. It counts only the guest's own vibrations, and leaves out the host's, tunnelling, recrossing, expansion, melting and changes of phase. The theory fails where a barrier is under a few kT, and an error of 0.1 eV is 0.75 decades at 400 °C. The activation energy and D₀ are those of the tangent to ln D against 1/kT. The permeability is the interstitials' steady flux times a film's thickness, with 1 bar of each named gas on one side and no guest on the other. It assumes a dilute solution, surfaces in equilibrium with the gases, and that no compound of the guest forms, so under a reactive gas it's only a coefficient, to be scaled down to the guest's real activity. A relaxation volume is the defect's swelling of the crystal at a fixed shape: the rise in the cell's pressure times its volume, over the bulk modulus for an even scaling of the perfect crystal. A free crystal's can differ much where the crystal is anisotropic or its atoms shift under pressure, and a small one even in sign. The strain energy is roughly what the even swelling would release, and hasn't been taken off.", "known_errors": "We found no sound measurement for this sort of guest and host, so these values are unchecked. In tests, a still finer mesh moved barriers by up to 0.04 eV (3%) in eight cases, harder datasets at 600 eV by up to 0.01 eV (1%) in six, and a self-consistent density by as much in five. The fine mesh's own correction can be 0.2 eV (about 10%), so the path that the coarse one chose may not be quite the lowest. The cell's size wasn't tested. Relaxation volumes come from the coarse mesh, and were up to 12% off for five interstitials, and probably about 20% for copper's vacancy, though one doubtful test gave 50%. A hop that seemed to lie well under the highest had only one single point, which can miss its top.", "doubts": ["In tests with spin in another program, r²SCAN gave this crystal moments, alone or around a vacancy, which are probably an error of that functional. These runs leave them out."], "host": {"name": "Pt", "structure": "face-centred cubic", "space_group": "Fm-3m (225)", "r²SCAN lattice constants, Å": [3.944, 3.944, 3.944], "r²SCAN bulk modulus, under a uniform stretch with no relaxation, GPa": 271, "supercell": "108 sites, about 12 Å or more from their images"}, "traps": "In r²SCAN, a vacancy binds this guest by 2.61 eV. With vacancies in equilibrium, r²SCAN has only about 10^-16 of the guests as interstitials at 400 °C. So a measured diffusivity would be that much lower, unless the guest moves faster with vacancies, which wasn't calculated. Such traps lower the effective diffusivity, but not the steady permeation by interstitials.", "values": {"migration barrier in all three dimensions, eV": {"static": {"r²SCAN": 0.7, "r²SCAN+rVV10": 0.71, "PBEsol": 0.73, "RPBE": 0.62}, "with zero-point energies": {"r²SCAN": 0.69, "r²SCAN+rVV10": 0.7, "PBEsol": 0.72, "RPBE": 0.62}}, "agreement": "r²SCAN, r²SCAN+rVV10, PBEsol and RPBE put the lowest static barrier from 0.62 to 0.73 eV, a spread of 16% of r²SCAN's value.", "diffusivity": {"log₁₀ D, with D in m²/s": {"100 °C": {"r²SCAN": -15.7, "r²SCAN+rVV10": -15.9, "PBEsol": -16.1, "RPBE": -14.7}, "400 °C": {"r²SCAN": -11.5, "r²SCAN+rVV10": -11.6, "PBEsol": -11.7, "RPBE": -10.9}, "800 °C": {"r²SCAN": -9.5, "r²SCAN+rVV10": -9.6, "PBEsol": -9.7, "RPBE": -9.2}}, "activation energy at 400 °C, eV": {"r²SCAN": 0.7, "r²SCAN+rVV10": 0.71, "PBEsol": 0.73, "RPBE": 0.63}, "log₁₀ D₀ at 400 °C, with D₀ in m²/s": {"r²SCAN": -6.3, "r²SCAN+rVV10": -6.3, "PBEsol": -6.3, "RPBE": -6.3}}, "log₁₀ of the permeability, in atoms m⁻¹ s⁻¹": {"under F₂": {"100 °C": {"r²SCAN": -22.2, "r²SCAN+rVV10": -23.0, "PBEsol": -30.1, "RPBE": -25.7}, "400 °C": {"r²SCAN": -4.0, "r²SCAN+rVV10": -4.5, "PBEsol": -8.4, "RPBE": -6.0}, "800 °C": {"r²SCAN": 4.5, "r²SCAN+rVV10": 4.2, "PBEsol": 1.7, "RPBE": 3.2}}, "under HF and H₂": {"100 °C": {"r²SCAN": -59.6, "r²SCAN+rVV10": -60.4, "PBEsol": -67.2, "RPBE": -61.5}, "400 °C": {"r²SCAN": -24.9, "r²SCAN+rVV10": -25.3, "PBEsol": -29.1, "RPBE": -25.9}, "800 °C": {"r²SCAN": -8.7, "r²SCAN+rVV10": -9.0, "PBEsol": -11.4, "RPBE": -9.4}}}}, "the lowest form, in r²SCAN": {"form": "The guest lies 1.71 Å from the nearest site, which is one of Pt.", "guest's nearest atoms' distances, Å": {"Pt": [2.09, 2.09, 2.09, 2.09]}, "guest's Bader charge, e": -0.61, "guest's Bader volume, Å³": 7.5, "quanta of the guest's vibrations, meV": [41, 41, 41], "relaxation volume, Å³": 16.6, "strain energy of the fixed cell, eV": 0.14, "atoms around the guest (x y z from it, Å)": "Pt -1.21 -1.21 1.21; Pt 1.21 -1.21 -1.21; Pt -1.21 1.21 -1.21; Pt 1.21 1.21 1.21; Pt -0.97 -2.95 -0.97; Pt 0.97 -2.95 0.97; Pt -2.95 -0.97 -0.97; Pt -0.97 -0.97 -2.95; Pt 0.97 -0.97 2.95; Pt 2.95 -0.97 0.97; Pt -2.95 0.97 0.97; Pt -0.97 0.97 2.95; Pt 0.97 0.97 -2.95; Pt 2.95 0.97 -0.97; Pt -0.97 2.95 0.97; Pt 0.97 2.95 -0.97"}, "the highest saddle for travel in all three dimensions, in r²SCAN": {"on a hop in which": "the guest moves 1.97 Å", "form": "The guest lies 1.44 Å from the nearest site, which is one of Pt.", "guest's nearest atoms' distances, Å": {"Pt": [2.0, 2.0, 2.39, 2.39]}, "guest's Bader charge, e": -0.65, "guest's Bader volume, Å³": 7.5, "quanta of the guest's vibrations across the path, meV": [31, 75], "relaxation volume, Å³": 17.2, "strain energy of the fixed cell, eV": 0.15, "atoms around the guest (x y z from it, Å)": "Pt 0.00 -1.70 1.06; Pt 0.00 1.06 -1.70; Pt -2.12 0.78 0.78; Pt 2.12 0.78 0.78; Pt -2.04 -1.26 -1.26; Pt 2.04 -1.26 -1.26; Pt 0.00 0.72 2.71; Pt 0.00 2.71 0.72; Pt 0.00 -3.20 -1.23; Pt 0.00 -1.23 -3.20"}, "path": {"about": "These hops can be repeated without end, with any steps between forms that differ by under 0.35 Å, which are taken to have no barrier and aren't listed. Energies here are r²SCAN's with the quicker settings, which can be 0.1 eV or more off, over form A, which is the lowest. A form with no energy wasn't fully relaxed in DFT, and its shape may be a learned potential's.", "forms": {"A": {"energy, eV": 0.0, "form": "The guest lies 1.71 Å from the nearest site, which is one of Pt.", "guest's nearest atoms' distances, Å": {"Pt": [2.09, 2.09, 2.09, 2.09]}}}, "hops": [{"from": "A", "to": "A", "in which": "the guest moves 1.97 Å", "top, eV": 0.66}]}, "run_times": ["a perfect crystal, relaxed in r²SCAN in VASP, 3 runs (1 atoms): 50 to 105 s each on 32 vCPUs (AMD EPYC).", "a perfect crystal, relaxed in PBEsol in VASP, 2 runs (1 atoms): 38 to 56 s each on 32 vCPUs (AMD EPYC).", "a perfect crystal, relaxed in RPBE in VASP, 2 runs (1 atoms): 44 to 72 s each on 32 vCPUs (AMD EPYC).", "a perfect crystal, relaxed in r²SCAN+rVV10 in VASP, 2 runs (1 atoms): 81 to 87 s each on 32 vCPUs (AMD EPYC).", "a reference gas, relaxed in r²SCAN in VASP, with its vibrations, 3 runs (2 atoms): 197 to 355 s each on 16 vCPUs (AMD EPYC, Intel Xeon).", "a reference gas, relaxed in PBEsol in VASP, with its vibrations, 3 runs (2 atoms): 142 to 195 s each on 16 vCPUs (AMD EPYC, Intel Xeon).", "a reference gas, relaxed in RPBE in VASP, with its vibrations, 3 runs (2 atoms): 90 to 153 s each on 16 vCPUs (AMD EPYC).", "a reference gas, relaxed in r²SCAN+rVV10 in VASP, with its vibrations, 3 runs (2 atoms): 550 to 829 s each on 16 vCPUs (AMD EPYC).", "single points in r²SCAN and r²SCAN+rVV10 in VASP, with Bader charges by critic2, and r²SCAN's levels on the fine mesh, 3 runs (108 to 109 atoms): 2,286 to 5,298 s each on 32 vCPUs (AMD EPYC).", "a PBEsol single point in VASP, on the coarse mesh, 3 runs (108 to 109 atoms): 823 to 1,174 s each on 16 vCPUs (AMD EPYC, Intel Xeon).", "a RPBE single point in VASP, on the coarse mesh, 3 runs (108 to 109 atoms): 819 to 1,037 s each on 16 vCPUs (AMD EPYC, Intel Xeon).", "a search for forms and paths with the learned potential PET-OMat-S 1.0, which only proposes structures (109 atoms): 464 s on 8 vCPUs (AMD EPYC).", "a search for forms and paths with the learned potential PET-MAD-S 1.6, which only proposes structures (109 atoms): 494 s on 8 vCPUs (AMD EPYC).", "the choice of the next runs, with any further paths from the learned potential PET-OMat-S 1.0, 3 runs: 1 to 4 s each on 4 vCPUs (AMD EPYC, Intel Xeon).", "a r²SCAN single point in VASP, to screen a proposed structure, 4 runs (109 atoms): 1,010 to 2,588 s each on 16 vCPUs (AMD EPYC).", "a r²SCAN relaxation in VASP, with the guest's force constants (109 atoms): 1,644 s on 32 vCPUs (Intel Xeon).", "a r²SCAN search for a saddle in VASP, with the guest's force constants and a descent to its ends (109 atoms): 3,646 s on 32 vCPUs (AMD EPYC).", "PBEsol single points in VASP, with and without spin, 2 runs (109 atoms): 2,109 to 2,235 s each on 16 vCPUs (AMD EPYC)."]}